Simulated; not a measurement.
{"formula": "CsLuCr2O8", "space_group": "P-3m1", "property": "Bader charges", "method": {"name": "r²SCAN, with Bader's analysis of the density", "program": "our DFT code", "known_error": "In our tests on over 100 crystals, our DFT code's and VASP's mean charges of an element differed by 0.01 e in the median, and by about 0.3 e at most, in perchlorates, where our DFT code's match a calculation with all the electrons."}, "notes": ["Sites are numbered by element in the order of the structure's list, and are given only where an element's atoms differ by 0.05 e or more.", "A Bader charge is not an oxidation state: in a salt it's usually smaller, and in an alloy it also counts how the atoms share the space.", "Our own script averages the atoms' charges, and gives any maximum of the density on a bond between two like atoms of a non-metal or metalloid to those atoms.", "The remaining notes are on the crystal's structure and ground state.", "In a chromate or an alkali metal's vanadate, the gap in r²SCAN can be too wide, as four were by 15 to 23% in our tests."], "structure": {"cell": {"a": 5.704, "c": 8.191}, "sites": [["Cs", "1a", 0, 0, 0], ["Lu", "1b", 0, 0, 0.5], ["Cr", "2d", "1/3", "2/3", 0.272], ["O", "2d", "1/3", "2/3", 0.077], ["O", "6i", 0.1752, 0.8248, 0.3373]], "relaxed_in": "r²SCAN", "starting_structure": "a guess, made by putting other elements into a known structure and scaling its cell"}, "values": {"mean_charges_e": {"Cs": 0.93, "Lu": 2.31, "Cr": 2.22, "O": -0.96}, "charges_of_unlike_sites_e": {"O1": -0.81, "O2": -1.01}, "mean_basin_volumes_Å3": {"Cs": 35.6, "Lu": 12.0, "Cr": 7.4, "O": 18.5}}, "ground_state": {"method": "r²SCAN", "program": "our DFT code", "energy_above_hull_meV_per_atom": 0, "magnetic_order": "none"}, "notes_on_the_results": {"notes": ["The basins leave out 9% of the cell, where the density is under 0.001 electrons per bohr³."]}, "run_times": {"this_property": ["Our DFT code, r²SCAN single point with Bader charges (12 atoms, 240 k-points): 33 s on 4 vCPUs (Intel Xeon)."]}}